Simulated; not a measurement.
{"property": "energy of slip along a plane", "host": "CdTe", "host_structure": "zinc-blende", "slip": "slip by 1/2[1 -1 0] on (1 1 1), in the shuffle set", "condition": "10×10²⁰ free holes per cm³", "series": ["The slip by 1/2[1 -1 0] on (1 1 1), in the shuffle set in zinc-blende CdTe, by free carriers"], "definition": "It's the generalised stacking-fault energy: the excess over the perfect crystal, for each unit of area, as the crystal above a plane slips on that below. Its highest value is the unstable fault energy, and isn't a dislocation's Peierls barrier. On the straight path the atoms and the cell relax only along the normal. Its second half mirrors its first. On the free path they also relax sideways, at right angles to the vector. No atom relaxes along the vector, and the plane keeps its smallest cell, so a lower route may exist. The carriers have a uniform background of opposite charge in place of dopants, in the neutral crystal's lattice. The smearing weakens their binding, and a deep level can draw only on the carriers of this short cell.", "method": "r²SCAN, with plane waves and PAW, in a leaning periodic cell of 12 atoms with no vacuum, and one slip plane in its 23 Å. The learned potential PET-MAD mapped 187 shifts, up to 1.6 Å to either side of the straight path, in the unstrained neutral crystal. Its lowest route gave the free path's starts. The plane waves faded out smoothly about a cutoff of 390 eV, with Gaussian smearing of 0.1 eV, and energies are taken to zero width. It was relaxed on 8×8×1 (generalised) k-points, and its energy is on 18×18×2 (generalised). The DFT code's search for lower electronic states ran on each final structure, and included magnetic ones. HSE06, PBEsol and LDA repeated the highest points as single points on r²SCAN's structures, at 300, 300 and 300 eV. The structures were scaled by 0.990 for PBEsol and 0.977 for LDA, which brings the pure host to that functional's own volume. HSE06 took the coarser mesh, and its energies add r²SCAN's change from that to the finer one. There is no spin–orbit coupling, and no vibration or temperature. Neighbours are listed out to 3.46 Å, or to 1.22 times the nearest one's distance if that is more.", "known_errors": "The energy of slip hasn't been checked against measurements. Cells half as long again moved six curves' tops by 0.3% on average. A search on a wider grid, with about four times the points, found no lower unbroken path for any of 20 curves drawn at random. The effect of strain or of carriers hasn't been checked against measurements.", "geometry_r2SCAN": {"vector_in_the_printed_cells_ang": [2.318, -4.016, 0.0], "its_length_ang": 4.637, "gap_between_the_atomic_planes_ang": 2.839}, "straight_path": {"highest_energy_mJ_per_m2": {"r2SCAN": 449, "HSE06": 468, "PBEsol": 430, "LDA": 461}, "agreement": "The methods agree on the sign. They span 38, or 8% of their mean size.", "its_share_of_the_vector": 0.5, "steepest_slope_r2SCAN_GPa": 3.34, "curve_r2SCAN": {"share_of_the_vector": [0.062, 0.125, 0.188, 0.25, 0.312, 0.375, 0.438, 0.5], "energy_mJ_per_m2": [9.7, 38.0, 86.1, 155, 242, 337, 417, 449], "restoring_stress_GPa": [0.64, 1.31, 2.0, 2.71, 3.24, 3.21, 2.08, 0.0], "expansion_along_the_normal_ang": [0.02, 0.0, -0.04, -0.08, -0.12, -0.14, -0.14, -0.12], "shortest_distance_across_the_plane_ang": ["Cd–Te 2.84", "Cd–Te 2.85", "Cd–Te 2.88", "Cd–Te 2.92", "Cd–Te 3.00", "Cd–Te 3.11", "Cd–Te 3.28", "Cd–Te 3.49"]}, "at_the_highest_point_r2SCAN": {"on_the_coarser_mesh_mJ_per_m2": 462, "nearest_inequivalent_atoms": [{"element": "Cd", "height_ang": -5.15, "neighbours_ang": "3 Te at 2.829, 1 Te at 2.870", "bader_charge_e": 0.62}, {"element": "Te", "height_ang": -2.28, "neighbours_ang": "3 Cd at 2.851, 1 Cd at 2.870", "bader_charge_e": -0.53}, {"element": "Cd", "height_ang": -1.3, "neighbours_ang": "3 Te at 2.851", "bader_charge_e": 0.7}, {"element": "Te", "height_ang": 1.3, "neighbours_ang": "3 Cd at 2.873, 2 Cd at 3.485", "bader_charge_e": -0.64}, {"element": "Cd", "height_ang": 2.34, "neighbours_ang": "1 Te at 2.825, 3 Te at 2.873", "bader_charge_e": 0.62}, {"element": "Te", "height_ang": 5.17, "neighbours_ang": "1 Cd at 2.825, 3 Cd at 2.840", "bader_charge_e": -0.55}], "cell_ang": [[4.637, 0.0, 0.0], [2.318, 4.016, 0.0], [-1.159, 2.008, 22.598]], "atoms_ang": ["Te 2.318 4.016 1.484", "Cd 2.318 1.339 2.423", "Te 2.318 1.339 5.273", "Cd 4.637 2.677 6.188", "Te 4.637 2.677 9.058", "Cd 2.318 4.016 10.040", "Te 3.478 2.008 12.642", "Cd 1.159 3.346 13.685", "Te 1.159 3.346 16.509", "Cd 3.478 4.685 17.457", "Te 3.478 4.685 20.290", "Cd 3.478 2.008 21.245"]}}, "free_path": {"highest_energy_mJ_per_m2": {"r2SCAN": 390, "HSE06": 426, "PBEsol": 377, "LDA": 401}, "agreement": "The methods agree on the sign. They span 49, or 12% of their mean size.", "its_share_of_the_vector": 0.5, "curve_r2SCAN": {"share_of_the_vector": [0.062, 0.125, 0.188, 0.25, 0.312, 0.375, 0.438, 0.5, 0.562, 0.625, 0.688, 0.75, 0.812, 0.875, 0.938], "energy_mJ_per_m2": [9.7, 37.7, 84.6, 149, 227, 306, 367, 390, 367, 306, 227, 149, 84.6, 37.7, 9.7], "restoring_stress_GPa": [0.64, 1.29, 1.93, 2.49, 2.78, 2.52, 1.52, 0.0, -1.52, -2.52, -2.78, -2.49, -1.93, -1.29, -0.64], "expansion_along_the_normal_ang": [0.02, 0.0, -0.04, -0.09, -0.15, -0.2, -0.23, -0.25, -0.23, -0.2, -0.15, -0.09, -0.04, 0.0, 0.02], "move_to_the_side_ang": [-0.01, -0.03, -0.08, -0.15, -0.27, -0.42, -0.58, -0.74, -0.58, -0.42, -0.27, -0.15, -0.08, -0.03, -0.01], "shortest_distance_across_the_plane_ang": ["Cd–Te 2.84", "Cd–Te 2.85", "Cd–Te 2.88", "Cd–Te 2.92", "Cd–Te 2.99", "Cd–Te 3.09", "Cd–Te 3.24", "Cd–Te 3.44", "Cd–Te 3.24", "Cd–Te 3.09", "Cd–Te 2.99", "Cd–Te 2.92", "Cd–Te 2.88", "Cd–Te 2.85", "Cd–Te 2.84"]}, "at_the_highest_point_r2SCAN": {"on_the_coarser_mesh_mJ_per_m2": 399, "nearest_inequivalent_atoms": [{"element": "Cd", "height_ang": -5.05, "neighbours_ang": "2 Te at 2.832, 1 Te at 2.838, 1 Te at 2.858", "bader_charge_e": 0.63}, {"element": "Te", "height_ang": -2.19, "neighbours_ang": "1 Cd at 2.815, 3 Cd at 2.861", "bader_charge_e": -0.53}, {"element": "Cd", "height_ang": -1.23, "neighbours_ang": "1 Te at 2.815, 2 Te at 2.862, 2 Te at 3.440", "bader_charge_e": 0.7}, {"element": "Te", "height_ang": 1.23, "neighbours_ang": "1 Cd at 2.841, 2 Cd at 2.905, 2 Cd at 3.440", "bader_charge_e": -0.65}, {"element": "Cd", "height_ang": 2.3, "neighbours_ang": "1 Te at 2.826, 1 Te at 2.841, 2 Te at 2.905", "bader_charge_e": 0.63}, {"element": "Te", "height_ang": 5.12, "neighbours_ang": "1 Cd at 2.826, 3 Cd at 2.840", "bader_charge_e": -0.55}], "cell_ang": [[4.637, 0.0, 0.0], [2.318, 4.016, 0.0], [-1.8, 1.638, 22.463]], "atoms_ang": ["Te 2.377 4.050 1.551", "Cd 2.376 1.372 2.496", "Te 2.386 1.377 5.341", "Cd 4.708 2.718 6.270", "Te 4.611 2.662 9.125", "Cd 2.263 3.984 10.092", "Te 2.844 1.642 12.544", "Cd 0.486 2.958 13.616", "Te 0.599 3.023 16.439", "Cd 2.918 4.362 17.388", "Te 2.906 4.355 20.223", "Cd 2.905 1.677 21.177"]}}, "perfect_crystal_r2SCAN": {"space_group": "F-43m (216)", "unstrained_cell_to_which_the_indices_refer": {"a_ang": 6.558, "b_ang": 6.558, "c_ang": 6.558, "alpha": 90.0, "beta": 90.0, "gamma": 90.0}, "bulk_modulus_at_fixed_shape_and_sites_GPa": 40, "unstrained_gap_eV": 1.17, "atoms": [{"element": "Te", "neighbours_ang": "4 Cd at 2.839", "bader_charge_e": -0.56}, {"element": "Cd", "neighbours_ang": "4 Te at 2.839", "bader_charge_e": 0.63}]}, "run_times": ["r²SCAN relaxation of the perfect crystal, in the DFT code (2 atoms): 9 s on 8 vCPUs (AMD EPYC).", "a search of paths of slip on the learned potential PET-MAD (6 atoms): 25 s on 16 vCPUs (AMD EPYC).", "r²SCAN single points of the perfect crystal, in the DFT code (12 atoms): 54 s on 8 vCPUs (AMD EPYC).", "r²SCAN relaxations and single points along a slip, in the DFT code, 3 runs (12 atoms): 229 to 3,426 s each on 16 vCPUs (AMD EPYC, AMD EPYC 9755, Intel Xeon).", "HSE06 single points on r²SCAN's structures, in the DFT code (12 atoms): 1,143 s on 16 vCPUs (Intel Xeon Platinum 8259CL).", "PBEsol search for the perfect crystal's volume, in the DFT code (2 atoms): 4 s on 8 vCPUs (AMD EPYC).", "PBEsol single points on r²SCAN's structures, in the DFT code (12 atoms): 230 s on 16 vCPUs (Intel Xeon).", "LDA search for the perfect crystal's volume, in the DFT code (2 atoms): 3 s on 8 vCPUs (AMD EPYC).", "LDA single points on r²SCAN's structures, in the DFT code (12 atoms): 172 s on 16 vCPUs (AMD EPYC 9755)."]}